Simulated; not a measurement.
{"property": "how strain changes a point defect's energies", "host": "rutile GeO2", "formula": "GeO2", "defect": "vanadium on a site of Ge", "symbol": "V_Ge", "method": "Plane-wave PAW DFT, in a supercell of 144 sites with one k-point away from Γ, Gaussian smearing of 0.01 eV and no symmetry, at 0 K and without vibrations, dispersion or spin–orbit coupling. Each charge starts from its own lowest site, structure and spin, which a search of many sites, rebonded shapes and random moves had found in r²SCAN and HSE06, without strain. HSE06 relaxed the atoms to 0.005 eV/Å without strain, and to 0.01 at each strain of the series. DD-r²SCAN and r²SCAN each moved the atoms again, without strain. Each method has its own lattice and elastic constants, and its cutoff's middle is 510 eV in HSE06, 570 eV in DD-r²SCAN and 570 eV in r²SCAN. DD-r²SCAN is a dielectric-dependent global hybrid on r²SCAN, whose 24.9% of exact exchange is the inverse of r²SCAN's optical permittivity. G₀W₀ gives only the slope of the host's gap, on r²SCAN's orbitals and lattice and among 4×4×4 k-points, and warned that its gap or screening isn't converged. Each relaxed cell was searched for lower electronic states, with an open shell's net spin held. A strained one starts from the unstrained structure and magnetic order, so another form may come lower under strain. Dipoles come from the stress less the perfect supercell's, averaged over the defect's own symmetry. Charged formation energies have Kumagai and Oba's correction, with r²SCAN's static permittivity and its slope in the strain. Their dipoles take the band edge's own slope, in place of the program's estimated offset.", "known_error": "Against measurements, and as a share of their mean size, HSE06 missed the volumes of 12 dopants in Si, Ge, GaAs and diamond by 20% on average, the pressure shifts of 16 levels in Si, Ge, GaAs and InP by 19%, and the traceless dipoles of 6 defects in Si and diamond by 26%, with every clear sign right. Most of those levels' shifts are largely the band's own. No other host was checked, and so no oxide or nitride.", "definitions": "Strain and stress are positive in tension. The conventional cell's a lies along x and its b in the plane of x and y, and tensors are listed as xx, yy, zz, yz, xz and xy. The elastic dipole is minus the formation energy's slope in the strain, with the atoms' chemical potentials fixed. The relaxation volume is that energy's slope in the pressure, where 1 Å³ is 6.24 meV/GPa. It's the crystal's change of volume at a fixed number of sites. An atom's listed neighbours are only its nearest, and may leave out bonds that are over about a tenth longer. A charged defect's values depend on where its electrons go, and have the Fermi level tied to the valence band's top unless they name the conduction band. Where a strain splits either edge, dipoles and slopes take its mean, while the series takes the highest valence state and the lowest conduction one. Under biaxial strain the crystal is a film on the named plane with a free face, and under uniaxial stress a bar along the named direction with free sides, both by linear elasticity. The values hold only for the printed form and its copies under the host's symmetry. Any form on an unlike site or along an unlike bond wasn't strained, though it can lie close in energy and have slopes of the other sign.", "notes": ["All the methods share a supercell and k-point that needn't have the host's symmetry. Where an unpaired electron has nearly equal orbitals to choose from, that can pick one or turn the dipole."], "host_crystal": {"space_group": "P4_2/mnm", "a_b_c_Å": {"HSE06": [4.408, 4.408, 2.861], "DD-r²SCAN": [4.369, 4.369, 2.844], "r²SCAN": [4.412, 4.412, 2.87]}, "volume_per_atom_Å3": {"HSE06": 9.27, "DD-r²SCAN": 9.05, "r²SCAN": 9.31}, "bulk_modulus_GPa": {"HSE06": 244, "DD-r²SCAN": 274, "r²SCAN": 241}, "elastic_constants_in_HSE06_GPa": {"C11": 330, "C12": 179, "C13": 183, "C33": 603, "C44": 158, "C66": 261}, "band_gap_eV": {"HSE06": 3.85, "DD-r²SCAN": 5.43, "r²SCAN": 2.5}, "gap_under_pressure_meV_per_GPa": {"HSE06": 52.8, "DD-r²SCAN": 52.1, "r²SCAN": 51.4, "G₀W₀": 64.3}, "dipole_to_add_per_unit_charge_for_the_conduction_band_in_HSE06_eV": [11.6, 11.6, 20.1, 0.0, 0.0, 0.0]}, "states": [{"charge": 1, "net_spin_μB": 0, "structure_in_HSE06": {"point_group_within_0.1_Å": "mm2", "in_words": "One V has 6 O at 1.77 to 1.92 Å, and lies on a site of Ge, which in the perfect crystal has 6 neighbours at a mean 1.88 Å.", "nearest_atoms_Å": ["V 0.00 0.00 0.00", "O 0.77 0.77 -1.39", "O 0.77 0.77 1.39", "O -1.40 1.28 0.00", "O 1.28 -1.40 0.00", "O -0.92 -0.92 -1.41", "O -0.92 -0.92 1.41"]}, "Bader_charges_and_volumes_in_HSE06": "V +2.51 e and 6.0 Å³; the perfect host's Ge +2.64 e and 5.9 Å³; the perfect host's O -1.32 e and 11.0 Å³", "elastic_dipole_eV": {"HSE06": [2.4, 2.4, 0.3, 0.0, 0.0, 4.0], "DD-r²SCAN": [2.3, 2.3, 0.5, 0.0, 0.0, 3.5], "r²SCAN": [2.2, 2.2, 0.5, 0.0, 0.0, 3.0]}, "relaxation_volume_Å3": {"HSE06": 1.4, "DD-r²SCAN": 1.2, "r²SCAN": 1.3}, "relaxation_volume_with_the_Fermi_level_at_the_conduction_band_Å3": {"HSE06": 9.9, "DD-r²SCAN": 9.5, "r²SCAN": 9.5}, "slopes_of_the_formation_energy": {"meV_per_%_of_biaxial_strain": {"(0 0 1)": {"HSE06": -47, "DD-r²SCAN": -44, "r²SCAN": -41}}, "meV_per_%_of_strain_under_uniaxial_stress": {"[1 0 0]": {"HSE06": -13, "DD-r²SCAN": -11, "r²SCAN": -11}}}}, {"charge": 0, "net_spin_μB": 1, "structure_in_HSE06": {"point_group_within_0.04_Å": "mmm", "in_words": "One V has 6 O at 1.90 to 1.91 Å, and lies on a site of Ge, which in the perfect crystal has 6 neighbours at a mean 1.88 Å. The largest moments, in μB, are 0.94 on V.", "nearest_atoms_Å": ["V 0.00 0.00 0.00", "O -0.86 -0.86 1.46", "O 0.86 0.86 1.46", "O -0.86 -0.86 -1.46", "O 0.86 0.86 -1.46", "O -1.35 1.35 0.00", "O 1.35 -1.35 0.00"]}, "Bader_charges_and_volumes_in_HSE06": "V +2.33 e and 6.6 Å³", "elastic_dipole_eV": {"HSE06": [1.3, 1.3, 4.5, 0.0, 0.0, -0.7], "DD-r²SCAN": [1.9, 1.9, 5.3, 0.0, 0.0, -0.7], "r²SCAN": [1.7, 1.7, 4.9, 0.0, 0.0, -0.8]}, "relaxation_volume_Å3": {"HSE06": 1.2, "DD-r²SCAN": 1.5, "r²SCAN": 1.5}, "slopes_of_the_formation_energy": {"meV_per_%_of_biaxial_strain": {"(0 0 1)": {"HSE06": 1, "DD-r²SCAN": -6, "r²SCAN": -3}}, "meV_per_%_of_strain_under_uniaxial_stress": {"[1 0 0]": {"HSE06": 0, "DD-r²SCAN": -2, "r²SCAN": -1}}}}, {"charge": -1, "net_spin_μB": 2, "structure_in_HSE06": {"point_group_within_0.04_Å": "mmm", "in_words": "One V has 6 O at 1.96 Å, and lies on a site of Ge, which in the perfect crystal has 6 neighbours at a mean 1.88 Å. The largest moments, in μB, are 1.76 on V.", "nearest_atoms_Å": ["V 0.00 0.00 0.00", "O -1.39 1.39 0.00", "O 1.39 -1.39 0.00", "O -0.88 -0.88 1.52", "O 0.88 0.88 1.52", "O -0.88 -0.88 -1.52", "O 0.88 0.88 -1.52"]}, "Bader_charges_and_volumes_in_HSE06": "V +2.03 e and 7.4 Å³", "elastic_dipole_eV": {"HSE06": [5.9, 5.9, 10.3, 0.0, 0.0, -2.4], "DD-r²SCAN": [7.2, 7.2, 11.4, 0.0, 0.0, -2.6], "r²SCAN": [5.9, 5.9, 10.2, 0.0, 0.0, -2.3]}, "relaxation_volume_Å3": {"HSE06": 4.3, "DD-r²SCAN": 4.6, "r²SCAN": 4.4}, "relaxation_volume_with_the_Fermi_level_at_the_conduction_band_Å3": {"HSE06": -4.2, "DD-r²SCAN": -3.7, "r²SCAN": -3.9}, "slopes_of_the_formation_energy": {"meV_per_%_of_biaxial_strain": {"(0 0 1)": {"HSE06": -56, "DD-r²SCAN": -74, "r²SCAN": -55}}, "meV_per_%_of_strain_under_uniaxial_stress": {"[1 0 0]": {"HSE06": -15, "DD-r²SCAN": -19, "r²SCAN": -15}}}}], "levels": [{"transition": "(+1/0)", "above_the_valence_band_eV": {"HSE06": 0.74, "DD-r²SCAN": 1.06, "r²SCAN": 0.39}, "growth_of_its_distance_from_the_valence_band_meV_per_GPa": {"HSE06": -2, "DD-r²SCAN": 2, "r²SCAN": 1}, "growth_of_its_distance_from_the_conduction_band_meV_per_GPa": {"HSE06": 54, "DD-r²SCAN": 50, "r²SCAN": 50}}, {"transition": "(0/-1)", "above_the_valence_band_eV": {"HSE06": 2.71, "DD-r²SCAN": 3.11, "r²SCAN": 2.19}, "growth_of_its_distance_from_the_valence_band_meV_per_GPa": {"HSE06": 20, "DD-r²SCAN": 20, "r²SCAN": 18}, "growth_of_its_distance_from_the_conduction_band_meV_per_GPa": {"HSE06": 33, "DD-r²SCAN": 32, "r²SCAN": 33}}], "agreement_of_the_methods": "Each of the defect's volumes and slopes has 3 methods. Of the 12 that aren't close to zero, they agree on every sign, and their range is a median 11% of the largest size. They agree on the order of the charges' volumes.", "series_in_HSE06": {"hydrostatic_pressure": {"volume_change_%": [-1.5, 0.0, 1.5], "pressure_GPa": [3.84, 0.0, -3.49], "band_gap_eV": [4.052, 3.854, 3.665], "charge_+1": {"change_in_formation_energy_meV": [29, 0, -36], "the_same_at_the_conduction_band_meV": [227, 0, -225], "mean_distance_from_V_to_its_6_nearest_O_Å": [1.853, 1.862, 1.871]}, "charge_0": {"change_in_formation_energy_meV": [28, 0, -25], "mean_distance_from_V_to_its_6_nearest_O_Å": [1.897, 1.905, 1.913]}, "charge_-1": {"change_in_formation_energy_meV": [102, 0, -97], "mean_distance_from_V_to_its_6_nearest_O_Å": [1.954, 1.964, 1.973]}, "(+1/0)_above_the_valence_band_eV": [0.738, 0.739, 0.751], "(0/-1)_above_the_valence_band_eV": [2.782, 2.708, 2.636]}, "biaxial_strain_on_(0 0 1)": {"strain_%": [-2.0, -1.0, 0.0, 1.0, 2.0], "stress_GPa": [-8.97, -4.23, 0.0, 3.73, 6.98], "volume_change_per_unit_strain": 1.39, "band_gap_eV": [4.126, 3.977, 3.854, 3.756, 3.685], "rise_of_the_valence_top_beyond_its_mean_slope_meV": [-15, -4, 0, -4, -15], "charge_+1": {"change_in_formation_energy_meV": [67, 40, 0, -56, -132], "the_same_at_the_conduction_band_meV": [339, 163, 0, -153, -300], "mean_distance_from_V_to_its_6_nearest_O_Å": [1.849, 1.855, 1.862, 1.868, 1.875]}, "charge_0": {"change_in_formation_energy_meV": [7, 1, 0, 4, 14], "mean_distance_from_V_to_its_6_nearest_O_Å": [1.893, 1.899, 1.905, 1.911, 1.917]}, "charge_-1": {"change_in_formation_energy_meV": [146, 65, 0, -49, -82], "mean_distance_from_V_to_its_6_nearest_O_Å": [1.948, 1.956, 1.964, 1.971, 1.978]}, "(+1/0)_above_the_valence_band_eV": [0.679, 0.701, 0.739, 0.799, 0.885], "(0/-1)_above_the_valence_band_eV": [2.846, 2.771, 2.708, 2.655, 2.612]}, "uniaxial_stress_along_[1 0 0]": {"strain_%": [-1.0, 0.0, 1.0], "stress_GPa": [-2.19, 0.0, 2.19], "volume_change_per_unit_strain": 0.38, "band_gap_eV": [3.891, 3.854, 3.829], "rise_of_the_valence_top_beyond_its_mean_slope_meV": [-7, 0, -6], "charge_+1": {"change_in_formation_energy_meV": [5, 0, -20], "the_same_at_the_conduction_band_meV": [42, 0, -45], "mean_distance_from_V_to_its_6_nearest_O_Å": [1.86, 1.862, 1.864]}, "charge_0": {"change_in_formation_energy_meV": [0, 0, 1], "mean_distance_from_V_to_its_6_nearest_O_Å": [1.903, 1.905, 1.907]}, "charge_-1": {"change_in_formation_energy_meV": [22, 0, -10], "mean_distance_from_V_to_its_6_nearest_O_Å": [1.962, 1.964, 1.966]}, "(+1/0)_above_the_valence_band_eV": [0.734, 0.739, 0.76], "(0/-1)_above_the_valence_band_eV": [2.73, 2.708, 2.697]}}, "run_times": ["HSE06 relaxation and search for lower states of the perfect supercell, in the DFT code (144 atoms): 21 s on one H200.", "HSE06 relaxation and search for lower states, in the DFT code, 3 runs (144 atoms): 30 to 36 s each on one H100.", "HSE06 relaxations and searches for lower states under strain of the perfect supercell, in the DFT code, 2 runs (144 atoms): 35 to 42 s each on one H200.", "HSE06 relaxations and searches for lower states under strain of the perfect supercell, in the DFT code (144 atoms): 75 s on one H100.", "HSE06 relaxations and searches for lower states under strain, in the DFT code, 3 runs (144 atoms): 165 to 201 s each on one H100.", "DD-r²SCAN relaxation and search for lower states of the perfect supercell, in the DFT code (144 atoms): 28 s on one H200.", "DD-r²SCAN relaxation and search for lower states, in the DFT code, 3 runs (144 atoms): 39 to 52 s each on one H100.", "r²SCAN relaxation and search for lower states of the perfect supercell, in the DFT code (144 atoms): 155 s on 8 vCPUs (Intel Xeon).", "r²SCAN relaxation and search for lower states, in the DFT code, 3 runs (144 atoms): 245 to 322 s each on 8 vCPUs (AMD EPYC 9755)."]}